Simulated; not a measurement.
{"property": "local vibrational modes of a defect", "host": "4H-SiC", "formula": "SiC", "defect": "Si on a site of C paired with a vacancy of C", "symbol": "Si_C–v_C", "charge": "+1", "space_group_of_the_host": "P6_3mc", "series": ["Local modes of Si on a site of C paired with another defect, in 4H-SiC", "Local modes of Si_C–v_C in 4H-SiC, by charge", "Local modes of Si_C–v_C(+1) across hosts"], "method": "Every value is calculated by DFT, and not measured, in the plane-wave PAW program VASP 6.6.1, and is in the meta-GGA r²SCAN unless it's under another method's name. The cell has 96 sites, on the lattice of r²SCAN in our DFT code, with one mean-value k-point, a cutoff of 500 eV and the PAW files C_GW_new and Si. Its charge has a uniform background, and its forces no correction for that. Each run began with a rough one in PBEsol, from neutral atoms, whose mismatch in charge can set off a BRMIX warning there. The form and spin that it starts from were the lowest at this charge in HSE06, in a search of many sites, shapes and spins in our DFT code, on an earlier build, in which this charge is stable for some Fermi levels. That leaves out states whose carrier spreads into the host's bands. Such a search misses a lower form in about 4% of cases. r²SCAN relaxed that start, and moved the light atom (Si#1) by ±0.02 Å along three axes. The other force constants began as the perfect supercell's in r²SCAN, with guessed springs for new bonds. Those that a local mode needs were then calculated, by further moves along it, until at least 95% of it lay along calculated moves. That analysis is by our own code. To compare methods, the screened hybrid HSE06 and the GGAs PBEsol and RPBE were each set to relax the defect in that cell, and to move it there along the highest of those modes, up to three (only the highest of a degenerate set), allowing for a small change in their shape. All keep that one lattice. Each method's own would change its values. There is no dispersion term, spin–orbit coupling, temperature or zero-point expansion of the lattice.", "lab_check": "For modes of heavier atoms, r²SCAN passed a check against 45 measured lines in semiconductors, with none in an oxide. It found no mode for one. Its harmonic values of the rest were 2.0% off on average and 9% at worst, and its changes between defects in one host were 8% off, with the right sign in 269 of the 270 that were over 3%. HSE06 was about 2% off, and PBEsol and RPBE 3 to 4% too low. Over both H and heavier atoms, 45 isotope shifts were 4.6% off. Most of the measured lines were read in abstracts, reviews and tables, and no mode in a gap of the host's bands was among them.", "known_error": "In 95 defects in oxides, nitrides and other crystals with wide gaps, a cell of about twice this size changed local modes by 0.5% on average and 2.6% at most, but for one that relaxed otherwise. A 2×2×2 k-mesh changed those of about 120 defects by 0.2% on average and 3% at most. Harder PAW files at 950 eV changed 115 defects' modes by 0.5% on average and 7% at most. Moving every atom changed three defects' by at most 0.2%. A mode near a band's edge can count as local in one cell and not in another, and one can be missed if it's weakly localised, above all in a gap, or if it lies mostly on a displaced neighbour. Under 1,000 cm⁻¹ HSE06's values, which come from its forces, are now and then rough. ", "definitions": "A local mode here lies outside the perfect crystal's phonon bands (over 1% above their top, or in a gap and 2.5% clear of them), and has at least 30% of its kinetic energy on the light atoms and their neighbours. The defect's other atoms may have modes of their own, which are given apart, and only where they were calculated and lie over 2% above the bands. The point group is that of the atoms within about 3 Å of the defect, to 0.05 Å. Modes that it makes degenerate are given as one, at their mean, since the cell's shape and its k-points can split them, and can lower the point group too. Wavenumbers are harmonic unless they're called anharmonic, and are for each element's commonest isotope. Whether a mode shows in infrared absorption or Raman scattering isn't calculated. A light atom's force constants and own wavenumbers are with every other atom held, along its three principal axes, and aren't lines of a spectrum. Its quartiles are those of the wavenumbers among which its kinetic energy along that axis is shared once all atoms move. Inside the host's bands these are rough, since they rest mostly on the perfect crystal's force constants, and are no sharp lines. A small v is a vacancy.", "notes": ["In the search this charge was stable over less than 0.15 eV of Fermi levels in HSE06, so it may not occur in equilibrium."], "structure_in_r²SCAN": {"shape": "One Si lies on a 4-fold site of C, with 4 Si at 2.16 to 2.21 Å. A 4-fold site of C is empty, 2.87 Å from the Si. Of the host's other atoms, these have drawn together: Si–Si from 3.08 to 2.56 Å.", "point_group": "C1", "atoms_Å": {"Si#1": "0.000 0.000 0.000", "Si#2": "0.131 0.160 -2.149", "Si#3": "1.865 -0.834 0.705", "Si#4": "-1.785 -1.038 0.753", "Si#5": "0.082 2.092 0.702"}, "largest_force_left_eV/Å": 0.008}, "electrons_in_r²SCAN": {"net_spin_μB": 1, "moments_in_the_atoms'_spheres_μB": {"Si#4": 0.05}, "least_gap_within_one_spin_at_the_k_point_eV": 1.05, "energies_of_other_net_spins_above_it_unrelaxed_eV": {"3 μB": 1.96}}, "top_of_the_host's_phonon_bands_in_r²SCAN": "956 cm⁻¹, from the force constants of a perfect cell of 160 sites. Those lack the long-range field of the longest longitudinal optical waves, which may lie higher, or in a gap. Without that field a gap among the optical bands can also close, and a mode in it then isn't listed.", "local_modes": [{"r²SCAN_wavenumber_cm⁻¹": 663, "degeneracy": 1, "lies": "in the gap between the host's phonon bands, from 627 to 740 cm⁻¹", "shares_of_its_kinetic_energy": {"Si#1": 0.43, "Si#2": 0.24, "Si#3": 0.16}, "moves_for_a_longest_of_1": {"Si#1": "0.37 -0.26 0.89", "Si#2": "0.00 0.05 -0.74", "Si#3": "-0.50 0.25 -0.23", "Si#4": "0.04 0.04 -0.06"}, "changes_of_bonds_with_those_moves": {"Si#1–Si#2": 1.63, "Si#1–Si#3": -1.31, "Si#1–Si#4": -0.21}, "direction_of_Si#1's_move": "27° from the c axis", "isotopes_in_r²SCAN": [{"change": "³⁰Si in place of ²⁸Si at Si#1", "wavenumber_cm⁻¹": 653, "shift_cm⁻¹": -9.6}], "by_method_cm⁻¹": {"r²SCAN": 663, "HSE06": 663, "PBEsol": 639, "RPBE": 647}, "methods'_range_as_%_of_their_mean": 3.6}, {"r²SCAN_wavenumber_cm⁻¹": 648, "degeneracy": 1, "lies": "in the gap between the host's phonon bands, from 627 to 740 cm⁻¹", "shares_of_its_kinetic_energy": {"Si#1": 0.44, "Si#3": 0.21, "Si#4": 0.12, "Si#2": 0.1}, "moves_for_a_longest_of_1": {"Si#1": "0.92 -0.04 -0.39", "Si#2": "-0.06 -0.03 0.47", "Si#3": "-0.60 0.27 -0.22", "Si#4": "-0.43 -0.22 0.20", "Si#5": "-0.04 0.02 0.04"}, "changes_of_bonds_with_those_moves": {"Si#1–Si#2": -0.91, "Si#1–Si#3": -1.38, "Si#1–Si#4": 1.38, "Si#1–Si#5": 0.16}, "direction_of_Si#1's_move": "67° from the c axis", "isotopes_in_r²SCAN": [{"change": "³⁰Si in place of ²⁸Si at Si#1", "no_value": "It then mixes with other modes, or no longer counts as local."}], "by_method_cm⁻¹": {"r²SCAN": 648, "HSE06": 649, "PBEsol": 626, "RPBE": 634}, "methods'_range_as_%_of_their_mean": 3.6}], "light_atoms_in_r²SCAN": [{"atom": "Si#1", "neighbours_Å": {"Si#2": 2.159, "Si#3": 2.161, "Si#4": 2.198, "Si#5": 2.208}, "principal_axes": [{"axis": "0.21 -0.23 0.95", "force_constant_eV/Å²": 27.4, "own_wavenumber_cm⁻¹": 516, "quartiles_cm⁻¹": [240, 560, 660]}, {"axis": "0.97 -0.04 -0.22", "force_constant_eV/Å²": 25.8, "own_wavenumber_cm⁻¹": 500, "quartiles_cm⁻¹": [240, 550, 650]}, {"axis": "-0.09 -0.97 -0.21", "force_constant_eV/Å²": 21.6, "own_wavenumber_cm⁻¹": 458, "quartiles_cm⁻¹": [230, 410, 600]}]}], "bonds_by_method_Å": {"mean from Si#1 to Si#2, Si#3, Si#4 and Si#5": {"r²SCAN": 2.182, "HSE06": 2.186, "PBEsol": 2.192, "RPBE": 2.19}}, "host_crystal": {"primitive_cell_Å": ["3.0779 0.0000 0.0000", "-1.5390 2.6655 0.0000", "0.0000 0.0000 10.0772"], "supercell_matrices": {"96 sites": [[4, 2, 0], [-2, 2, 0], [1, 2, 1]]}}, "run_times": ["r²SCAN relaxation, force constants and local modes, in VASP, in the small cell (95 atoms): 2,412 s on 16 vCPUs (AMD EPYC).", "HSE06 relaxation and displacements, in VASP, in the small cell (95 atoms): 2,059 s on 32 vCPUs (AMD EPYC).", "PBEsol relaxation and displacements, in VASP, in the small cell (95 atoms): 506 s on 16 vCPUs (AMD EPYC).", "RPBE relaxation and displacements, in VASP, in the small cell (95 atoms): 501 s on 16 vCPUs (Intel Xeon).", "r²SCAN single point at another spin, in VASP, in the small cell (95 atoms): 167 s on 16 vCPUs (AMD EPYC)."]}